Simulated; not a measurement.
{"formula": "TaWSe4", "space_group": "P-6m2", "property": "plasma frequency and Fermi velocity", "method": {"name": "r²SCAN+rVV10", "program": "The DFT code and BoltzTraP2 26.3.1", "known_error": "In our tests on 28 metals, its plasma frequencies missed the measured ones by 13% in the median and were mostly too high, most of all in the magnets Fe and FeSn, at 1.7 and 2.6 times the measured."}, "notes": ["BoltzTraP2 interpolated the bands from 300 irreducible k-points. The sums over the Fermi surface are at 300 K, without spin–orbit coupling. The plasma frequency is Drude's, unscreened. All electrons are taken to have one mean free path λ, which isn't calculated. Correlations that make electrons heavier are left out.", "These are the figures of the magnetic order that is given, and can change much with that order.", "The remaining notes are on the crystal's structure and ground state.", "The magnetic orders were compared without spin–orbit coupling, which is strong on Ta, and can change which is lowest.", "r²SCAN+rVV10 can give a metal moments that are too large, or that the real one lacks, and can choose the wrong order."], "caution": "The crystal's structure or ground state is in some doubt; see the notes after the results.", "structure": {"cell": {"a": 3.377, "c": 13.055}, "sites": [["Ta", "1a", 0, 0, 0], ["W", "1d", "1/3", "2/3", 0.5], ["Se", "2g", 0, 0, 0.3745], ["Se", "2h", "1/3", "2/3", 0.1295]], "relaxed_in": "r²SCAN+rVV10", "starting_structure": "a guess, made by putting other elements into a structure that a learned potential had relaxed, and scaling its cell"}, "values": {"plasma_frequency_eV": 1.73, "rms_fermi_velocity_1e5_m_per_s": 3.17, "resistivity_times_mean_free_path_1e-16_ohm_m2": 53.1, "lowest_plasma_frequency_eV": 0.64, "highest_plasma_frequency_eV": 2.07, "resistivity_times_mean_free_path_along_best_axis_1e-16_ohm_m2": 37.3, "resistivity_times_mean_free_path_along_worst_axis_1e-16_ohm_m2": 351, "spin_polarisation_of_current_percent": -8}, "ground_state": {"method": "r²SCAN+rVV10", "program": "dft", "energy_above_hull_meV_per_atom": 15, "magnetic_order": "ferromagnetic", "kind_of_order_is_decided_in_this_method": false}, "notes_on_the_results": {"notes": ["The plasma frequency is 2.07 eV in the ab plane and 0.64 along c, with a root mean square of 1.73.", "The resistivity times λ is 37.3 × 10⁻¹⁶ Ω m² in the ab plane and 351 along c, with a harmonic mean of 53.1.", "The mean plasma frequency is 1.17 eV for the majority spin and 1.27 eV for the minority spin, which add in squares. In these sums the two spins have 0.09 and 0.16 states per eV and atom, with root-mean-square velocities of 3.56 and 2.92 × 10⁵ m/s. With one relaxation time, the current's spin polarisation is 8%, in favour of the minority spin.", "The remaining notes are on the crystal's structure and ground state.", "Another structure of this formula, one from our own calculations in space group Pm, lies 15 meV per atom below the crystal.", "The magnetic order is undecided, since the lowest states are too close to rank with confidence."]}, "run_times": {"this_property": ["r²SCAN+rVV10 single point with band energies, 5 runs (6 atoms, 900 k-points, spin-polarised): from 10 s (bands at 120 k-points) to 56 s (bands at 320 k-points) on 16 vCPUs, summing to 2.3 min.", "BoltzTraP2, band interpolation and Boltzmann transport, 3 runs (6 atoms, 4 bands): from 3 s (72 irreducible k-points) to 4 s (300 irreducible k-points) on 4 vCPUs (AMD EPYC), summing to 10 s.", "Together these used 37 vCPU-minutes."]}}